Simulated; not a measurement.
{"formula": "V3Fe", "space_group": "P4/mmm", "property": "plasma frequency and Fermi velocity", "method": {"name": "r²SCAN", "program": "The DFT code and BoltzTraP2 26.3.1", "known_error": "In our tests on 28 metals, its plasma frequencies missed the measured ones by 13% in the median and were mostly too high, most of all in the magnets Fe and FeSn, at 1.7 and 2.6 times the measured."}, "notes": ["BoltzTraP2 interpolated the bands from 354 irreducible k-points. The sums over the Fermi surface are at 300 K, without spin–orbit coupling. The plasma frequency is Drude's, unscreened. All electrons are taken to have one mean free path λ, which isn't calculated. Correlations that make electrons heavier are left out.", "These are the figures of the magnetic order that is given, and can change much with that order.", "The remaining notes are on the crystal's structure and ground state.", "r²SCAN can give a metal moments that are too large, or that the real one lacks, and can choose the wrong order."], "values": {"plasma_frequency_eV": 5.48, "rms_fermi_velocity_1e5_m_per_s": 4.79, "resistivity_times_mean_free_path_1e-16_ohm_m2": 8.32, "lowest_plasma_frequency_eV": 4.99, "highest_plasma_frequency_eV": 5.71, "resistivity_times_mean_free_path_along_best_axis_1e-16_ohm_m2": 7.58, "resistivity_times_mean_free_path_along_worst_axis_1e-16_ohm_m2": 10.3, "spin_polarisation_of_current_percent": -6}, "structure": {"cell": {"a": 2.941, "c": 5.892}, "sites": [["V", "1a", 0, 0, 0], ["V", "2h", 0.5, 0.5, 0.2543], ["Fe", "1b", 0, 0, 0.5]], "relaxed_in": "r²SCAN", "starting_structure": "a guess, made by putting other elements into another crystal's structure, and relaxing or resizing it with learned potentials"}, "ground_state": {"method": "r²SCAN", "program": "dft", "energy_above_hull_meV_per_atom": 0, "magnetic_order": "ferrimagnetic"}, "notes_on_the_results": {"notes": ["The plasma frequency is 5.71 eV in the ab plane and 4.99 along c, with a root mean square of 5.48.", "The resistivity times λ is 7.58 × 10⁻¹⁶ Ω m² in the ab plane and 10.3 along c, with a harmonic mean of 8.32.", "The mean plasma frequency is 3.75 eV for the majority spin and 3.99 eV for the minority spin, which add in squares. In these sums the two spins have 0.39 and 0.25 states per eV and atom, with root-mean-square velocities of 4.18 and 5.62 × 10⁵ m/s. With one relaxation time, the current's spin polarisation is 6%, in favour of the minority spin."]}, "run_times": {"this_property": ["r²SCAN single point with band energies (4 atoms, 4,046 k-points, bands at 147 k-points, spin-polarised): 48 s on 4 vCPUs (Intel Xeon).", "r²SCAN single point with band energies, 2 runs (4 atoms, 4,046 k-points, spin-polarised): 10 s (bands at 354 k-points) and 21 s (bands at 320 k-points) on 16 vCPUs (Intel Xeon).", "BoltzTraP2, band interpolation and Boltzmann transport, 2 runs (4 atoms, 11 bands): 11 s (354 irreducible k-points) and 12 s (147 irreducible k-points) on 4 vCPUs (AMD EPYC).", "Together these used 13 vCPU-minutes."]}}